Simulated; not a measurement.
{"series": "A free film of anatase (I4₁/amd) TiO2 with (001) faces, 6 layers of cations thick, in a 2×2 cell, at its crystal's own lattice, with n × (HF taken up) on each face of the cell", "what_changes": "the number n", "about": "These values are gathered from the members' own records, and the series may have further members that aren't given here. A pair of members is compared in the methods that have both. The methods disagree on it if two put it in opposite orders, each by more than any stated margin, and it's otherwise too close to tell if one is within that margin. Signs are counted likewise. A percentage is null where the mean size is within the margin. Agreement between methods doesn't show that they're right.", "quantities": [{"quantity": "the mean surface energy of its two faces, against free HF at 0 K, in J/m²", "methods_and_checks": ["Single points, in VASP unless another code is named, on r²SCAN+rVV10 structures that the learned potential PET-MAD searched, at 0 K with static nuclei. One-shot HSE06 is HSE06's energy and levels on r²SCAN+rVV10's orbitals, without self-consistency. It hasn't been checked against measurements. A search with twice the effort, from another seed, found a lower form, by over 0.02 J/m², in 3 of 34 films with an ending or moved ions that keep their phase. The largest gain was 0.09 J/m², or 8% of their mean surface energy. The records give the forms so found, but a film with no such start may have missed as much."], "members": [{"member": "n = 3", "r²SCAN+rVV10": -0.217, "r²SCAN": -0.316, "PBEsol": -0.293, "LDA": -0.353, "one-shot HSE06": -0.275}, {"member": "n = 6", "note": "Some of its molecules are on no cation, and its levels depend on how those are turned, so they aren't compared.", "r²SCAN+rVV10": -1.228, "r²SCAN": -1.246, "PBEsol": -1.228, "LDA": -1.604, "one-shot HSE06": -1.07}], "agreement": {"margin": 0.02, "all methods": {"on_each_member's_sign": {"agree": 2, "disagree": 0}, "on_each_pair's_order": {"agree": 1, "disagree": 0}}, "r²SCAN against r²SCAN+rVV10": {"on_each_member's_sign": {"agree": 2, "disagree": 0}, "on_each_pair's_order": {"agree": 1, "disagree": 0}, "mean_difference": -0.0585, "mean_absolute_difference_as_percent_of_the_mean_size": 8.1, "mean_absolute_difference_in_changes_between_members_as_percent_of_their_mean_size": 8.0}, "PBEsol against r²SCAN+rVV10": {"on_each_member's_sign": {"agree": 2, "disagree": 0}, "on_each_pair's_order": {"agree": 1, "disagree": 0}, "mean_difference": -0.038, "mean_absolute_difference_as_percent_of_the_mean_size": 5.3, "mean_absolute_difference_in_changes_between_members_as_percent_of_their_mean_size": 7.5}, "LDA against r²SCAN+rVV10": {"on_each_member's_sign": {"agree": 2, "disagree": 0}, "on_each_pair's_order": {"agree": 1, "disagree": 0}, "mean_difference": -0.256, "mean_absolute_difference_as_percent_of_the_mean_size": 35.4, "mean_absolute_difference_in_changes_between_members_as_percent_of_their_mean_size": 23.7}, "one-shot HSE06 against r²SCAN+rVV10": {"on_each_member's_sign": {"agree": 2, "disagree": 0}, "on_each_pair's_order": {"agree": 1, "disagree": 0}, "mean_difference": 0.05, "mean_absolute_difference_as_percent_of_the_mean_size": 14.9, "mean_absolute_difference_in_changes_between_members_as_percent_of_their_mean_size": 21.4}}}, {"quantity": "the film's energy over the compound's usual crystal, against free HF at 0 K, in meV per cation", "methods_and_checks": ["Single points, in VASP unless another code is named, on r²SCAN+rVV10 structures that the learned potential PET-MAD searched, at 0 K with static nuclei. One-shot HSE06 is HSE06's energy and levels on r²SCAN+rVV10's orbitals, without self-consistency. It hasn't been checked against measurements. A search with twice the effort, from another seed, found a lower form, by over 0.02 J/m², in 3 of 34 films with an ending or moved ions that keep their phase. The largest gain was 0.09 J/m², or 8% of their mean surface energy. The records give the forms so found, but a film with no such start may have missed as much."], "members": [{"member": "n = 3", "r²SCAN+rVV10": -68.7, "r²SCAN": -136.1, "PBEsol": -150.4, "LDA": -140.3, "one-shot HSE06": -172.0}, {"member": "n = 6", "note": "Some of its molecules are on no cation, and its levels depend on how those are turned, so they aren't compared.", "r²SCAN+rVV10": -368.3, "r²SCAN": -411.8, "PBEsol": -427.4, "LDA": -511.4, "one-shot HSE06": -407.7}], "agreement": {"margin": 3.0, "all methods": {"on_each_member's_sign": {"agree": 2, "disagree": 0}, "on_each_pair's_order": {"agree": 1, "disagree": 0}}, "r²SCAN against r²SCAN+rVV10": {"on_each_member's_sign": {"agree": 2, "disagree": 0}, "on_each_pair's_order": {"agree": 1, "disagree": 0}, "mean_difference": -55.4, "mean_absolute_difference_as_percent_of_the_mean_size": 25.4, "mean_absolute_difference_in_changes_between_members_as_percent_of_their_mean_size": 8.0}, "PBEsol against r²SCAN+rVV10": {"on_each_member's_sign": {"agree": 2, "disagree": 0}, "on_each_pair's_order": {"agree": 1, "disagree": 0}, "mean_difference": -70.4, "mean_absolute_difference_as_percent_of_the_mean_size": 32.2, "mean_absolute_difference_in_changes_between_members_as_percent_of_their_mean_size": 7.5}, "LDA against r²SCAN+rVV10": {"on_each_member's_sign": {"agree": 2, "disagree": 0}, "on_each_pair's_order": {"agree": 1, "disagree": 0}, "mean_difference": -107.0, "mean_absolute_difference_as_percent_of_the_mean_size": 49.1, "mean_absolute_difference_in_changes_between_members_as_percent_of_their_mean_size": 23.9}, "one-shot HSE06 against r²SCAN+rVV10": {"on_each_member's_sign": {"agree": 2, "disagree": 0}, "on_each_pair's_order": {"agree": 1, "disagree": 0}, "mean_difference": -71.3, "mean_absolute_difference_as_percent_of_the_mean_size": 32.7, "mean_absolute_difference_in_changes_between_members_as_percent_of_their_mean_size": 21.3}}}, {"quantity": "the energy of the change from the bare film, against free HF at 0 K, in eV for each (HF taken up)", "methods_and_checks": ["Single points, in VASP unless another code is named, on r²SCAN+rVV10 structures that the learned potential PET-MAD searched, at 0 K with static nuclei. One-shot HSE06 is HSE06's energy and levels on r²SCAN+rVV10's orbitals, without self-consistency. It hasn't been checked against measurements. A search with twice the effort, from another seed, found a lower form, by over 0.02 J/m², in 3 of 34 films with an ending or moved ions that keep their phase. The largest gain was 0.09 J/m², or 8% of their mean surface energy. The records give the forms so found, but a film with no such start may have missed as much."], "members": [{"member": "n = 3", "r²SCAN+rVV10": -1.87, "r²SCAN": -1.771, "PBEsol": -1.652, "LDA": -1.993, "one-shot HSE06": -1.612}, {"member": "n = 6", "note": "Some of its molecules are on no cation, and its levels depend on how those are turned, so they aren't compared.", "r²SCAN+rVV10": -1.534, "r²SCAN": -1.437, "PBEsol": -1.38, "LDA": -1.738, "one-shot HSE06": -1.277}], "agreement": {"margin": 0.03, "all methods": {"on_each_member's_sign": {"agree": 2, "disagree": 0}, "on_each_pair's_order": {"agree": 1, "disagree": 0}}, "r²SCAN against r²SCAN+rVV10": {"on_each_member's_sign": {"agree": 2, "disagree": 0}, "on_each_pair's_order": {"agree": 1, "disagree": 0}, "mean_difference": 0.098, "mean_absolute_difference_as_percent_of_the_mean_size": 5.8, "mean_absolute_difference_in_changes_between_members_as_percent_of_their_mean_size": 0.6}, "PBEsol against r²SCAN+rVV10": {"on_each_member's_sign": {"agree": 2, "disagree": 0}, "on_each_pair's_order": {"agree": 1, "disagree": 0}, "mean_difference": 0.186, "mean_absolute_difference_as_percent_of_the_mean_size": 10.9, "mean_absolute_difference_in_changes_between_members_as_percent_of_their_mean_size": 19.0}, "LDA against r²SCAN+rVV10": {"on_each_member's_sign": {"agree": 2, "disagree": 0}, "on_each_pair's_order": {"agree": 1, "disagree": 0}, "mean_difference": -0.163, "mean_absolute_difference_as_percent_of_the_mean_size": 9.6, "mean_absolute_difference_in_changes_between_members_as_percent_of_their_mean_size": 24.1}, "one-shot HSE06 against r²SCAN+rVV10": {"on_each_member's_sign": {"agree": 2, "disagree": 0}, "on_each_pair's_order": {"agree": 1, "disagree": 0}, "mean_difference": 0.258, "mean_absolute_difference_as_percent_of_the_mean_size": 15.1, "mean_absolute_difference_in_changes_between_members_as_percent_of_their_mean_size": 0.3}}}, {"quantity": "the mean surface stress, in N/m", "methods_and_checks": ["Single points, in VASP unless another code is named, on r²SCAN+rVV10 structures that the learned potential PET-MAD searched, at 0 K with static nuclei. One-shot HSE06 is HSE06's energy and levels on r²SCAN+rVV10's orbitals, without self-consistency. It hasn't been checked against measurements. A search with twice the effort, from another seed, found a lower form, by over 0.02 J/m², in 3 of 34 films with an ending or moved ions that keep their phase. The largest gain was 0.09 J/m², or 8% of their mean surface energy. The records give the forms so found, but a film with no such start may have missed as much."], "members": [{"member": "n = 3", "r²SCAN+rVV10": 0.81}, {"member": "n = 6", "note": "Some of its molecules are on no cation, and its levels depend on how those are turned, so they aren't compared.", "r²SCAN+rVV10": -0.45}]}]}